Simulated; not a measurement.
{"material": "P6₃/mmc Be(10-10) on P2₁/c ZrO₂(11-1)", "family": "metals on semiconductors and insulators", "design": {"substrate": "ZrO2", "film": "Be", "fit": 1}, "method": "One abrupt interface between two stoichiometric slabs in vacuum, at 0 K, with the film strained to the substrate. Indices are on the axes of each space group's standard setting. Each crystal was relaxed beforehand in r²SCAN+rVV10 in VASP. The learned potential PET-MAD ranked its faces and endings, and with D3 chose the arrangement, and but for magnetic metals and some other magnets set the film's thinning and inner displacements and each slab's far face, which DFT holds as they are. r²SCAN+rVV10 in our DFT code (PAW, 480 eV, dipole correction) relaxed up to 6 Å on each side of the interface, and the same atoms of each slab alone, for up to three pairs of endings. The values are those of the pair with the highest work of separation less the cost of its two cuts, which is the potential's less what the bare slabs gain in DFT. Band edges are those of the unstrained bulk crystals in HSE06, plus any spin–orbit shift from r²SCAN in VASP, lined up by the atoms' potentials in each slab's middle, and followed to the interface along any field there.", "check_against_measurements": {"summary": "The barriers were compared with published measurements on 249 pairs, whatever face was measured and with a pair's two barriers related by its measured gap, and were 0.45 eV off for electrons and 0.53 for holes (root mean square), with the largest misses on wide gaps. Their differences between two substrates under one metal beat predicting none, though for electrons only narrowly without the gaps of over 5 eV, but those between two metals on one substrate didn't: they were 0.44 eV off against 0.38, though 70% of those measured at 0.2 eV or more had the right sign. The works were compared with those of 62 pairs, mostly from liquid drops on ceramics or glass and then raised by 28% (the median by which the solid metals' calculated surface energies exceed their liquids' measured surface tensions), and were 0.76 J/m² too high on average, most of all on nitrides, SiC and diamond, and their differences were worse than predicting none (1.04 against 0.54 J/m²). The dipole is unchecked. Where two metals' barriers were calculated to differ by 0.65 eV or more, the measured difference was typically a third of that, so a ranking of metals is the calculation's, and may not hold in real contacts. The 25 electron barriers that were calculated at 0.6 eV or less, with 1.5 eV or more for holes, were 0.5 eV too low on average. About a fifth of the library was added after this comparison: most of its magnets, ordered alloys and semimetals, every crystal of over 24 atoms, and those with Pr, Nd or a noble gas. Eleven electron barriers with those metals, seven of them Cr's, were then 0.77 eV off, or 0.43 without Cr on BN, which was 2.2 eV too low. Three more were stopped unfinished.", "properties": {"electron barrier": {"bar": "missed, with an error in a change of substrate of 0.63 eV, against a bar of 0.40 and 1.31 for predicting no change", "least_change_taken_as_resolved": "0.65 eV"}, "hole barrier": {"bar": "missed, with an error in a change of substrate of 0.80 eV, against a bar of 0.40 and 1.71 for predicting no change", "least_change_taken_as_resolved": "0.8 eV"}}, "failed": {"a barrier's change between two metals on one substrate": "an error of 0.44 eV, against a bar of 0.40 and 0.38 for predicting no change", "work of separation": "an error in a change of 1.04 J/m², against a bar of 0.45 and 0.54 for predicting no change"}}, "known_limit": "Against measurements of liquid metals on crystals with a gap, this method's works of separation did worse than predicting no change. They are those of ideal, clean faces, and can be many times the measured ones, above all on diamond, SiC and nitrides.", "warnings": ["Nothing tests how far the two crystals would react in time, or whether this interface could be grown. Other faces, endings or oxygen contents can give very different values."], "caution": "Some of these results are doubtful; see the notes after them.", "substrate": {"formula": "ZrO2", "space_group": "P2_1/c", "lattice_lengths_A": [5.141, 5.22, 5.318], "face": "(11-1)", "cells_in_the_ending": 1, "outer_planes_before_relaxing": "O, O₂ at 0.5 Å, Zr₂O at 1.0 Å, Zr₂O at 1.4 Å", "on_the_relaxed_bare_face": "each element's outermost atom lies at a depth of 0.0 Å for O and 0.9 Å for Zr", "hse06_gap_eV": 5.2, "r2scan_rvv10_gap_without_spin_orbit_coupling_eV": 4.13, "spin_orbit_coupling_included": true, "bare_ionisation_energy_eV": 7.84, "bare_electron_affinity_eV": 2.64}, "film": {"formula": "Be", "space_group": "P6_3/mmc", "lattice_lengths_A": [2.261, 2.261, 3.574], "face": "(10-10)", "cells_in_the_ending": 1, "outer_planes_before_relaxing": "Be, Be at 0.7 Å, Be at 2.0 Å, Be at 2.6 Å", "note": "The lattice lengths are the unstrained crystal's, and the bare levels the strained film's.", "bare_work_function_eV": 4.63}, "fit": "11 cells of Be(10-10) on 2 of ZrO₂(11-1), with [1-21-1] along [011], in 89.0 Å² and 276 atoms; the film is strained by +3.0% and −2.8% in the plane and +0.2% along its normal", "values": {"electron_barrier_eV": 1.12, "hole_barrier_eV": 4.08, "work_of_separation_J_per_m2": 1.28, "shortest_distance_across_A": 1.58, "interface_dipole_eV": 0.87}, "standard_errors": {}, "definitions": {"electron_barrier_eV": "The substrate's conduction edge less the Fermi level.", "hole_barrier_eV": "The Fermi level less the substrate's valence edge.", "work_of_separation_J_per_m2": "The energy to part the interface into two relaxed slabs, with the film still strained.", "shortest_distance_across_A": "The shortest distance between an atom of the substrate and one of the film.", "interface_dipole_eV": "How far joining raises the film's levels against the substrate's, from where a common vacuum level puts them."}, "search": ["the learned potential PET-MAD, with D3's dispersion, relaxed 32 placings, and has a work of separation of 1.65 J/m² for this one", "ZrO₂ ends, before relaxing and in one cell of its face, in O, O₂ at 0.5 Å, Zr₂O at 1.0 Å, Zr₂O at 1.4 Å", "Be ends, before relaxing and in one cell of its face, in Be, Be at 0.7 Å, Be at 2.0 Å, Be at 2.6 Å"], "other_endings": [], "bonding": "shortest distance across 1.58 Å (Be–O, the film's atom first); contacts within 1.17 times their covalent radii and 0.7 Å of both atoms' shortest: Be–O 12.4 per nm² at 1.58–1.78 Å, Be–Zr 9.0 per nm² at 2.64–3.08 Å", "structure": {"cell_A": [[-3.523, 6.566, 0.0], [-10.024, -6.566, 0.0], [0.0, 0.0, 43.2]], "symbols": "O O O Zr O Zr Zr O Zr O O O O O O Zr O Zr Zr O Zr O O O O O O Zr O Zr Zr O Zr O O O O O O Zr O Zr Zr O Zr O O O O O O Zr O Zr Zr O Zr O O O O O O Zr O Zr Zr O Zr O O O O O O Zr O Zr Zr O Zr O O O O O O Zr O Zr Zr O Zr O O O O O O Zr O Zr Zr O Zr O O O O O O Zr O Zr Zr O Zr O O O O O O Zr O Zr Zr O Zr O O O O O O Zr O Zr Zr O Zr O O O Be Be Be Be Be Be Be Be Be Be Be Be Be Be Be Be Be Be Be Be Be Be Be Be Be Be Be Be Be Be Be Be Be Be Be Be Be Be Be Be Be Be Be Be Be Be Be Be Be Be Be Be Be Be Be Be Be Be Be Be Be Be Be Be Be Be Be Be Be Be Be Be Be Be Be Be Be Be Be Be Be Be Be Be Be Be Be Be Be Be Be Be Be Be Be Be Be Be Be Be Be Be Be Be Be Be Be Be Be Be Be Be Be Be Be Be Be Be Be Be Be Be Be Be Be Be Be Be Be Be Be Be", "substrate_atoms": 144, "positions_from_the_learned_potential_A": [[-2.37, 2.14, 6.74], [-5.36, 1.27, 7.18], [-10.65, -2.06, 7.27], [-10.64, -4.34, 7.63], [-0.77, 0.11, 7.66], [-12.29, -0.68, 7.9], [-8.86, -1.39, 8.18], [-3.65, 4.3, 7.88], [-3.76, 2.24, 8.17], [-3.54, 0.07, 8.7], [-9.02, -3.37, 8.88], [-1.8, 2.36, 9.23], [-12.53, -0.39, 9.87], [-8.56, -1.11, 10.26], [-4.0, 2.03, 10.46], [-10.56, -0.17, 10.8], [-10.74, -2.22, 10.95], [-8.78, -3.17, 11.04], [-2.04, 2.78, 11.23], [-10.1, -4.71, 11.36], [-7.06, -0.17, 11.5], [-3.55, 4.19, 11.82], [-2.28, 0.75, 12.0], [-11.87, -0.04, 12.38], [-9.0, -2.75, 13.06], [-1.79, 3.03, 13.44], [-7.29, -0.4, 13.63], [-3.78, 3.96, 13.96], [-3.98, 1.92, 14.12], [-2.02, 1.02, 14.23], [-5.3, 0.35, 14.38], [-10.11, -0.55, 14.49], [-10.31, -2.59, 14.65], [-10.06, -4.8, 14.98], [-12.3, -1.66, 15.17], [-8.35, -2.45, 15.55], [-2.22, 1.4, 16.23], [-5.04, 0.62, 16.61], [-10.54, -2.81, 16.8], [-10.28, -5.03, 17.13], [-7.23, -0.5, 17.29], [-12.05, -1.4, 17.39], [-8.55, -2.07, 17.55], [-3.34, 3.6, 17.66], [-3.54, 1.56, 17.81], [-10.06, -0.65, 18.15], [-5.53, 2.48, 18.34], [-1.57, 1.7, 18.71], [-12.25, -1.01, 19.4], [-8.3, -1.78, 19.79], [-3.78, 1.31, 19.98], [-10.29, -0.88, 20.28], [-10.49, -2.93, 20.41], [-5.29, 2.76, 20.49], [-1.77, 2.05, 20.68], [-9.83, -5.39, 20.84], [-3.54, 5.73, 20.98], [-3.29, 3.5, 21.23], [-2.02, 0.07, 21.56], [-11.59, -0.82, 21.93], [-8.74, -3.35, 22.55], [-1.51, 2.35, 22.88], [-3.82, 5.53, 23.13], [-3.51, 3.25, 23.28], [-3.76, 1.26, 23.53], [-1.72, 0.43, 23.8], [-11.84, -0.34, 23.9], [-9.71, -1.21, 24.3], [-10.08, -3.28, 24.15], [-9.7, -5.41, 24.32], [-12.09, -2.39, 24.47], [-4.52, 3.6, 25.18], [-9.14, 2.14, 6.74], [-8.61, -5.3, 7.18], [-3.88, -2.06, 7.27], [-7.39, 2.23, 7.63], [-7.54, 0.11, 7.66], [-5.51, -0.68, 7.9], [-5.61, 5.18, 8.18], [-6.9, -2.27, 7.88], [-7.01, -4.33, 8.17], [-10.31, 0.07, 8.7], [-5.77, 3.2, 8.88], [-8.57, 2.36, 9.23], [-5.76, -0.39, 9.87], [-1.78, -1.11, 10.26], [-7.25, -4.53, 10.46], [-3.78, -0.17, 10.8], [-3.97, -2.22, 10.95], [-5.53, 3.4, 11.04], [-8.82, 2.78, 11.23], [-6.85, 1.85, 11.36], [-0.29, -0.17, 11.5], [-6.8, -2.38, 11.82], [-9.05, 0.75, 12.0], [-5.1, -0.04, 12.38], [-5.75, 3.82, 13.06], [-8.57, 3.03, 13.44], [-4.04, 6.17, 13.63], [-7.03, -2.61, 13.96], [-7.23, -4.65, 14.12], [-8.8, 1.02, 14.23], [-12.07, 0.35, 14.38], [-3.34, -0.55, 14.49], [-7.06, 3.98, 14.65], [-6.81, 1.76, 14.98], [-5.53, -1.66, 15.17], [-5.1, 4.11, 15.55], [-9.0, 1.4, 16.23], [-11.82, 0.62, 16.61], [-7.29, 3.75, 16.8], [-7.03, 1.54, 17.13], [-3.98, 6.07, 17.29], [-5.27, -1.4, 17.39], [-5.3, 4.5, 17.55], [-6.59, -2.97, 17.66], [-10.31, 1.56, 17.81], [-3.28, -0.65, 18.15], [-8.78, -4.08, 18.34], [-8.35, 1.7, 18.71], [-5.47, -1.01, 19.4], [-5.05, 4.8, 19.8], [-10.55, 1.31, 19.98], [-3.51, -0.88, 20.29], [-7.24, 3.64, 20.4], [-8.54, -3.8, 20.51], [-8.55, 2.06, 20.67], [-6.56, 1.19, 20.87], [-6.78, -0.85, 20.97], [-6.55, -3.06, 21.24], [-8.77, 0.06, 21.54], [-4.8, -0.82, 21.94], [-5.5, 3.29, 22.55], [-8.29, 2.38, 22.84], [-7.04, -1.05, 23.14], [-6.77, -3.36, 23.3], [-10.45, 1.18, 23.46], [-8.48, 0.42, 23.74], [-5.15, -0.28, 23.91], [-3.14, -1.07, 24.33], [-6.87, 3.39, 24.06], [-6.58, 1.27, 24.4], [-5.33, -2.46, 24.54], [-7.93, -3.33, 25.1], [-4.24, 2.1, 36.46], [-4.13, 4.19, 35.91], [-3.3, 1.5, 34.56], [-3.19, 3.59, 33.94], [-4.24, 2.1, 32.63], [-4.13, 4.19, 31.99], [-3.3, 1.5, 30.7], [-3.18, 3.58, 30.03], [-4.22, 2.08, 28.69], [-4.1, 4.21, 28.13], [-3.22, 1.43, 26.77], [-2.93, 3.76, 25.86], [-6.33, -0.89, 36.46], [-6.22, 1.2, 35.91], [-5.39, -1.49, 34.56], [-5.28, 0.6, 33.94], [-6.33, -0.89, 32.63], [-6.22, 1.2, 31.99], [-5.39, -1.48, 30.7], [-5.29, 0.62, 30.07], [-6.32, -0.9, 28.75], [-6.25, 1.21, 28.08], [-5.33, -1.42, 26.85], [-5.15, 0.58, 26.46], [-10.3, -2.68, 36.46], [-10.18, -0.59, 35.91], [-9.36, -3.28, 34.56], [-9.25, -1.19, 33.94], [-10.29, -2.68, 32.63], [-10.19, -0.59, 31.99], [-9.36, -3.28, 30.7], [-9.23, -1.18, 30.04], [-10.32, -2.69, 28.81], [-10.17, -0.58, 28.14], [-9.51, -3.27, 26.89], [-9.41, -1.07, 25.96], [-2.36, 0.9, 36.46], [-2.25, 2.99, 35.91], [-1.43, 0.3, 34.56], [-1.32, 2.39, 33.94], [-2.36, 0.9, 32.63], [-2.26, 2.99, 31.99], [-1.43, 0.31, 30.7], [-1.33, 2.39, 30.09], [-2.35, 0.89, 28.75], [-2.27, 3.03, 28.05], [-1.41, 0.26, 26.81], [-1.31, 2.34, 26.36], [-4.46, -2.08, 36.46], [-4.35, 0.01, 35.91], [-7.05, 3.89, 34.56], [-3.41, -0.59, 33.94], [-4.46, -2.08, 32.63], [-4.35, 0.01, 31.99], [-7.04, 3.89, 30.7], [-3.41, -0.6, 30.06], [-4.44, -2.11, 28.75], [-4.29, -0.03, 28.23], [-6.99, 3.78, 26.88], [-3.36, -0.7, 26.0], [-8.42, -3.87, 36.46], [-8.31, -1.78, 35.91], [-7.49, -4.47, 34.56], [-7.38, -2.38, 33.94], [-8.42, -3.87, 32.63], [-8.31, -1.78, 31.99], [-7.49, -4.47, 30.7], [-7.37, -2.38, 30.03], [-8.42, -3.83, 28.7], [-8.35, -1.78, 28.04], [-7.47, -4.37, 26.37], [-7.4, -2.26, 26.14], [-0.49, -0.29, 36.46], [-10.41, -4.77, 35.91], [-3.08, 5.68, 34.56], [-9.47, -5.37, 33.94], [-0.49, -0.29, 32.63], [-10.41, -4.77, 31.99], [-3.08, 5.68, 30.7], [-9.48, -5.35, 30.04], [-0.5, -0.3, 28.79], [-10.42, -4.8, 28.15], [-13.07, -0.83, 26.92], [-9.58, -5.42, 25.98], [-6.11, 3.29, 36.46], [-2.48, -1.19, 35.91], [-5.17, 2.69, 34.56], [-5.06, 4.78, 33.94], [-6.11, 3.29, 32.63], [-2.48, -1.19, 31.99], [-5.17, 2.69, 30.7], [-5.06, 4.78, 30.05], [-6.09, 3.28, 28.76], [-2.46, -1.22, 28.05], [-5.04, 2.7, 26.6], [-4.89, 4.82, 26.18], [-10.07, 1.5, 36.46], [-6.44, -2.98, 35.91], [-9.14, 0.9, 34.56], [-5.5, -3.58, 33.94], [-10.07, 1.5, 32.63], [-6.44, -2.98, 31.99], [-9.14, 0.9, 30.7], [-5.53, -3.57, 30.02], [-10.08, 1.51, 28.7], [-6.39, -2.98, 27.94], [-9.13, 1.01, 26.69], [-5.29, -3.41, 25.99], [-12.17, -1.49, 36.46], [-12.06, 0.6, 35.91], [-11.23, -2.08, 34.56], [-11.12, 0.01, 33.94], [-12.17, -1.49, 32.63], [-12.06, 0.61, 31.99], [-11.23, -2.08, 30.7], [-11.11, 0.02, 30.09], [-12.16, -1.46, 28.79], [-12.1, 0.64, 28.19], [-11.19, -2.01, 26.89], [-11.15, 0.11, 26.48], [-8.2, 0.3, 36.46], [-8.09, 2.4, 35.91], [-7.27, -0.29, 34.56], [-7.16, 1.8, 33.94], [-8.2, 0.3, 32.63], [-8.09, 2.4, 31.99], [-7.27, -0.29, 30.7], [-7.16, 1.79, 30.04], [-8.21, 0.31, 28.74], [-8.09, 2.38, 28.14], [-7.3, -0.28, 26.78], [-7.03, 1.7, 26.01]], "relaxed_positions_A": [[-2.37, 2.14, 6.74], [-5.36, 1.27, 7.18], [-10.65, -2.06, 7.27], [-10.64, -4.34, 7.63], [-0.77, 0.11, 7.66], [-12.29, -0.68, 7.9], [-8.86, -1.39, 8.18], [-3.65, 4.3, 7.88], [-3.76, 2.24, 8.17], [-3.54, 0.07, 8.7], [-9.02, -3.37, 8.88], [-1.8, 2.36, 9.23], [-12.53, -0.39, 9.87], [-8.56, -1.11, 10.26], [-4.0, 2.03, 10.46], [-10.56, -0.17, 10.8], [-10.74, -2.22, 10.95], [-8.78, -3.17, 11.04], [-2.04, 2.78, 11.23], [-10.1, -4.71, 11.36], [-7.06, -0.17, 11.5], [-3.55, 4.19, 11.82], [-2.28, 0.75, 12.0], [-11.87, -0.04, 12.38], [-9.0, -2.75, 13.06], [-1.79, 3.03, 13.44], [-7.29, -0.4, 13.63], [-3.78, 3.96, 13.96], [-3.98, 1.92, 14.12], [-2.02, 1.02, 14.23], [-5.3, 0.35, 14.38], [-10.11, -0.55, 14.49], [-10.31, -2.59, 14.65], [-10.06, -4.8, 14.98], [-12.3, -1.66, 15.17], [-8.35, -2.45, 15.55], [-2.22, 1.4, 16.23], [-5.04, 0.62, 16.61], [-10.54, -2.81, 16.8], [-10.28, -5.03, 17.13], [-7.23, -0.5, 17.29], [-12.05, -1.4, 17.39], [-8.55, -2.07, 17.55], [-3.34, 3.6, 17.66], [-3.54, 1.56, 17.81], [-10.06, -0.65, 18.15], [-5.53, 2.48, 18.34], [-1.57, 1.7, 18.71], [-12.25, -1.01, 19.4], [-8.3, -1.78, 19.77], [-3.78, 1.33, 19.96], [-10.29, -0.89, 20.3], [-10.48, -2.93, 20.41], [-5.29, 2.76, 20.53], [-1.77, 2.05, 20.71], [-9.82, -5.39, 20.81], [-3.56, 5.74, 21.0], [-3.29, 3.5, 21.25], [-2.02, 0.07, 21.51], [-11.58, -0.8, 21.91], [-8.73, -3.37, 22.56], [-1.49, 2.35, 22.85], [-3.81, 5.57, 23.14], [-3.48, 3.25, 23.31], [-3.74, 1.26, 23.57], [-1.71, 0.49, 23.93], [-11.83, -0.3, 23.87], [-9.69, -1.2, 24.36], [-10.1, -3.3, 24.21], [-9.64, -5.4, 24.34], [-12.06, -2.31, 24.43], [-4.45, 3.62, 25.22], [-9.14, 2.14, 6.74], [-8.61, -5.3, 7.18], [-3.88, -2.06, 7.27], [-7.39, 2.23, 7.63], [-7.54, 0.11, 7.66], [-5.51, -0.68, 7.9], [-5.61, 5.18, 8.18], [-6.9, -2.27, 7.88], [-7.01, -4.33, 8.17], [-10.31, 0.07, 8.7], [-5.77, 3.2, 8.88], [-8.57, 2.36, 9.23], [-5.76, -0.39, 9.87], [-1.78, -1.11, 10.26], [-7.25, -4.53, 10.46], [-3.78, -0.17, 10.8], [-3.97, -2.22, 10.95], [-5.53, 3.4, 11.04], [-8.82, 2.78, 11.23], [-6.85, 1.85, 11.36], [-0.29, -0.17, 11.5], [-6.8, -2.38, 11.82], [-9.05, 0.75, 12.0], [-5.1, -0.04, 12.38], [-5.75, 3.82, 13.06], [-8.57, 3.03, 13.44], [-4.04, 6.17, 13.63], [-7.03, -2.61, 13.96], [-7.23, -4.65, 14.12], [-8.8, 1.02, 14.23], [-12.07, 0.35, 14.38], [-3.34, -0.55, 14.49], [-7.06, 3.98, 14.65], [-6.81, 1.76, 14.98], [-5.53, -1.66, 15.17], [-5.1, 4.11, 15.55], [-9.0, 1.4, 16.23], [-11.82, 0.62, 16.61], [-7.29, 3.75, 16.8], [-7.03, 1.54, 17.13], [-3.98, 6.07, 17.29], [-5.27, -1.4, 17.39], [-5.3, 4.5, 17.55], [-6.59, -2.97, 17.66], [-10.31, 1.56, 17.81], [-3.28, -0.65, 18.15], [-8.78, -4.08, 18.34], [-8.35, 1.7, 18.71], [-5.47, -1.01, 19.4], [-5.05, 4.78, 19.77], [-10.54, 1.33, 19.97], [-3.51, -0.87, 20.32], [-7.23, 3.64, 20.41], [-8.55, -3.8, 20.55], [-8.55, 2.06, 20.7], [-6.56, 1.18, 20.85], [-6.78, -0.85, 20.98], [-6.54, -3.05, 21.23], [-8.76, 0.05, 21.53], [-4.79, -0.8, 21.95], [-5.48, 3.27, 22.57], [-8.27, 2.38, 22.83], [-7.02, -1.02, 23.15], [-6.75, -3.36, 23.32], [-10.42, 1.18, 23.46], [-8.47, 0.41, 23.77], [-5.13, -0.27, 23.93], [-3.13, -1.1, 24.37], [-6.87, 3.38, 24.08], [-6.56, 1.27, 24.4], [-5.31, -2.45, 24.55], [-7.87, -3.27, 25.07], [-4.24, 2.05, 36.58], [-4.13, 4.14, 36.02], [-3.3, 1.46, 34.67], [-3.19, 3.54, 34.05], [-4.24, 2.05, 32.74], [-4.13, 4.14, 32.1], [-3.3, 1.46, 30.81], [-3.19, 3.54, 30.13], [-4.21, 2.04, 28.73], [-4.11, 4.16, 28.2], [-3.24, 1.37, 26.84], [-2.84, 3.83, 25.84], [-6.33, -0.93, 36.58], [-6.22, 1.16, 36.02], [-5.4, -1.53, 34.67], [-5.28, 0.56, 34.05], [-6.33, -0.93, 32.74], [-6.22, 1.16, 32.1], [-5.39, -1.53, 30.81], [-5.29, 0.57, 30.19], [-6.32, -0.93, 28.81], [-6.24, 1.18, 28.16], [-5.3, -1.45, 26.95], [-5.13, 0.55, 26.53], [-10.3, -2.72, 36.58], [-10.19, -0.63, 36.02], [-9.36, -3.32, 34.67], [-9.25, -1.23, 34.05], [-10.3, -2.72, 32.74], [-10.19, -0.63, 32.1], [-9.36, -3.32, 30.81], [-9.24, -1.22, 30.14], [-10.32, -2.73, 28.88], [-10.2, -0.6, 28.22], [-9.52, -3.31, 26.97], [-9.41, -1.08, 26.02], [-2.37, 0.86, 36.58], [-2.25, 2.95, 36.02], [-1.43, 0.26, 34.67], [-1.32, 2.35, 34.05], [-2.36, 0.86, 32.74], [-2.26, 2.95, 32.1], [-1.43, 0.26, 30.81], [-1.34, 2.35, 30.15], [-2.35, 0.86, 28.83], [-2.26, 2.99, 28.09], [-1.4, 0.23, 26.87], [-1.33, 2.29, 26.32], [-4.46, -2.13, 36.58], [-4.35, -0.04, 36.02], [-7.05, 3.84, 34.67], [-3.41, -0.63, 34.05], [-4.46, -2.13, 32.74], [-4.35, -0.03, 32.1], [-7.05, 3.84, 30.81], [-3.41, -0.64, 30.16], [-4.43, -2.14, 28.84], [-4.3, -0.07, 28.32], [-6.96, 3.76, 26.93], [-3.33, -0.74, 26.04], [-8.42, -3.92, 36.58], [-8.31, -1.83, 36.02], [-7.49, -4.51, 34.67], [-7.38, -2.43, 34.05], [-8.42, -3.92, 32.74], [-8.31, -1.83, 32.1], [-7.49, -4.51, 30.81], [-7.38, -2.42, 30.11], [-8.44, -3.88, 28.75], [-8.35, -1.81, 28.09], [-7.52, -4.36, 26.33], [-7.42, -2.26, 26.19], [-0.49, -0.34, 36.58], [-10.41, -4.81, 36.02], [-3.08, 5.63, 34.67], [-9.47, -5.41, 34.05], [-0.49, -0.34, 32.74], [-10.41, -4.81, 32.1], [-3.08, 5.64, 30.81], [-9.47, -5.4, 30.16], [-0.5, -0.34, 28.87], [-10.42, -4.83, 28.21], [-13.04, -0.86, 27.01], [-9.54, -5.44, 26.01], [-6.11, 3.25, 36.58], [-2.48, -1.23, 36.02], [-5.17, 2.65, 34.67], [-5.06, 4.74, 34.05], [-6.11, 3.25, 32.74], [-2.48, -1.23, 32.1], [-5.17, 2.65, 30.81], [-5.05, 4.73, 30.14], [-6.07, 3.24, 28.82], [-2.45, -1.25, 28.14], [-5.02, 2.67, 26.62], [-4.87, 4.78, 26.24], [-10.07, 1.46, 36.58], [-6.44, -3.02, 36.02], [-9.14, 0.86, 34.67], [-5.5, -3.62, 34.05], [-10.07, 1.46, 32.74], [-6.44, -3.02, 32.1], [-9.14, 0.86, 30.81], [-5.52, -3.61, 30.1], [-10.1, 1.46, 28.76], [-6.39, -3.04, 27.97], [-9.15, 1.03, 26.71], [-5.29, -3.39, 26.0], [-12.17, -1.53, 36.58], [-12.06, 0.56, 36.02], [-11.23, -2.13, 34.67], [-11.12, -0.04, 34.05], [-12.17, -1.53, 32.74], [-12.06, 0.56, 32.1], [-11.23, -2.12, 30.81], [-11.11, -0.03, 30.2], [-12.15, -1.51, 28.9], [-12.1, 0.58, 28.32], [-11.19, -2.03, 27.0], [-11.16, 0.12, 26.54], [-8.2, 0.26, 36.58], [-8.09, 2.35, 36.02], [-7.27, -0.34, 34.67], [-7.16, 1.75, 34.05], [-8.2, 0.26, 32.74], [-8.09, 2.35, 32.1], [-7.27, -0.33, 30.81], [-7.15, 1.75, 30.13], [-8.21, 0.27, 28.81], [-8.06, 2.36, 28.18], [-7.29, -0.29, 26.86], [-7.01, 1.68, 26.04]], "largest_force_eV_per_A": 0.053}, "notes_on_the_results": {"warnings": ["The crystals have begun to react or mix, and the values include that. These atoms have lost at least half of their shortest bonds to their own crystal, and are bonded to the other: 1 O of ZrO₂ (from Zr to Be)."]}, "run_times": ["structure search with the learned potential PET-MAD and D3 (276 atoms): 600 s on 16 vCPUs (AMD EPYC).", "r²SCAN+rVV10 potentials and edges of a bulk crystal in our DFT code (12 atoms): 6 s on 16 vCPUs (AMD EPYC).", "HSE06 band edges of a bulk crystal in our DFT code (12 atoms): 7 s on 16 vCPUs (AMD EPYC).", "r²SCAN+rVV10 relaxation of a slab in our DFT code, 3 runs (132 to 276 atoms): 58 to 899 s each on 16 vCPUs (Intel Xeon).", "r²SCAN+rVV10 single point of a slab in our DFT code (276 atoms): 247 s on 60 vCPUs (AMD EPYC).", "r²SCAN+rVV10 single point of a slab in our DFT code, 2 runs (132 to 144 atoms): 62 to 300 s each on 16 vCPUs (Intel Xeon)."]}